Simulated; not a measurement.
{"formula": "Y4Ru3Pt", "space_group": "Pmmm", "property": "orbital make-up of the electronic states", "method": {"name": "r²SCAN, with Löwdin's projections of the states", "program": "our DFT code", "known_error": "In our tests on 61 crystals, our DFT code and VASP agreed within 0.05 eV on a centre and 1 point on a share nine times in ten, but another choice of orbitals often changes a share by 10 to 60% of itself, and typically moves a centre by 0.1 eV, or by 0.3 for an early metal's d and 0.7 for a metal's p."}, "notes": ["Our DFT code projects the states on free atoms' orbitals, made orthogonal by Löwdin's method, and our own script averages over energy, so counts and shares are approximate.", "A shell's centre is the mean energy of the middle 80% of its filled states, over all its element's atoms, and its marks are the means around their 10% and 90% points. Its count includes its share of the bonds, so a formally empty shell has one too.", "Energies are from the Fermi level, and states are counted down to −12 eV, or −17 for Y 4d. A shell may have gaps between its marks, so its centre is a mean and needn't be a level. Weight in a distant band can pull a mark far out, and the centre too.", "Densities of states are of both spins, and are converged to about 5%, except beside narrow peaks and in dips. Those at the Fermi level are averaged over about 0.1 eV, so beside a steep edge they take in its tail.", "The rest of the states lies in shells that aren't named, such as most elements' outer s, or in no orbital, as between the atoms. Most metals' empty p shells aren't projected on, so their neighbours' counts and shares take in part of that weight.", "The d shell of Y is wide enough to take in part of the neighbours' states, so its weight in the filled states and at the Fermi level can be too high.", "These states are calculated without spin–orbit coupling, which would split Pt 5d."], "structure": {"cell": {"a": 3.438, "b": 4.825, "c": 9.585}, "sites": [["Y", "1a", 0, 0, 0], ["Y", "1c", 0, 0, 0.5], ["Y", "2r", 0, 0.5, 0.244], ["Ru", "1f", 0.5, 0.5, 0], ["Ru", "2s", 0.5, 0, 0.2518], ["Pt", "1h", 0.5, 0.5, 0.5]], "relaxed_in": "r²SCAN", "starting_structure": "a guess, made by putting other elements into another crystal's structure, and relaxing or resizing it with learned potentials"}, "values": {"filled_shells": {"Y 4d": {"electrons_per_atom": 2.0, "centre_eV": -2.01, "lower_mark_eV": -3.8, "upper_mark_eV": -0.5}, "Ru 4d": {"electrons_per_atom": 7.5, "centre_eV": -1.46, "lower_mark_eV": -2.6, "upper_mark_eV": -0.6}, "Pt 5d": {"electrons_per_atom": 9.0, "centre_eV": -3.44, "lower_mark_eV": -4.0, "upper_mark_eV": -2.1}}, "states_at_the_fermi_level_per_eV_per_atom": 0.47, "mean_states_per_eV_per_atom_in_ranges_from_the_fermi_level": {"−1.5 to 0 eV": 1.4, "−0.3 to 0 eV": 0.57, "0 to 0.3 eV": 0.42, "0 to 1.5 eV": 0.43}, "shares_at_the_fermi_level_percent": {"Ru 4d": 37, "Y 4d": 36, "Pt 5d": 3, "the rest": 24}, "states_at_the_fermi_level_per_eV_per_atom_of_its_element": {"Y 4d": 0.34, "Ru 4d": 0.46, "Pt 5d": 0.12}}, "ground_state": {"method": "r²SCAN", "program": "our DFT code", "energy_above_hull_meV_per_atom": 15, "magnetic_order": "none"}, "notes_on_the_results": {"notes": ["Within 1.5 eV of the Fermi level the density of states, per eV and atom and averaged over about 0.1 eV, is highest (2.15) at the lower end of that range. Within 1.5 eV of the Fermi level it is lowest (0.27) at +0.55 eV."]}, "run_times": {"this_property": ["Our DFT code, r²SCAN single point with density of states (8 atoms, 320 k-points, 1,862-point k-mesh for the density of states): 34 s on 16 vCPUs (Intel Xeon)."]}}